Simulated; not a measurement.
{"reaction": "HfF4 + SiH2 → Hf(SiH2F)F3", "what": "Insertion in the gas: SiH2 inserts into the Hf–F bond.", "about": "One reaction of two uncharged molecules in the gas. The first is a precursor for atomic layer or chemical vapour deposition, a fragment of one or the product of its earlier exchanges, and the other a co-reactant, etchant, by-product or radical that it may meet. Such reactions run where doses overlap, and are only analogues of those on a surface. The reaction was listed by rule, so the same pair may react faster in another way, and its molecules may never have been made. Each is taken as a monomer, though some, such as BH3 and many of Al's, dimerise. Formulas show which atoms are joined, and no multiple bonds.", "method": {"program": "PySCF 2.15.1, in Gaussian basis sets with density fitting. Elements beyond Kr have scalar-relativistic core potentials, and lighter ones no relativity.", "search": "The learned potential OrbMol-v2 searched each molecule's shapes, conformers and spins. It sought the path from random guesses with the bonds half made, and by drawing the free molecules together, and followed each saddle down on both sides. Isomers of one complex are taken to interconvert freely.", "structures": "The lowest few forms of each molecule and the lowest path's saddles were relaxed in ωB97X-D3(BJ), in def2-TZVP with def2-SVP on C and H. So were that path's intermediates, and the reactants' complex and the deepest one where the potential binds them by over 34 kJ/mol, in one whole spin. That functional also gave the harmonic vibrations (by finite differences), the dipoles, the Mayer bond orders and the Hirshfeld charges, whose free atoms are spherical, spin-restricted Hartree–Fock ones.", "energies": "Single points on those structures in def2-TZVPD, with no counterpoise correction. ωB97M-V is the main method, and each molecule has the spin that is lowest in it. Open shells are unrestricted, and so is a singlet saddle, pair's complex or molecule with a partly filled d shell, where ωB97X-D3(BJ) finds that lower. Those states were tested for stability only in that functional, from which the others start. The d⁰ molecules of Cr, Ru and Os were tested too, unless a doubt says otherwise, but are taken as open shells only where all four functionals prefer that by 8 kJ/mol or more, since exact exchange favours it. Other singlet molecules are restricted and untested. r²SCAN has no exact exchange, and usually puts barriers too low. Spin–orbit coupling is left out, but for the levels of free O, OH and halogen atoms, which are from separate first-order PBE0 runs in our DFT code.", "CCSD(T)": "On restricted Hartree–Fock orbitals with a frozen core, in def2-TZVPP, plus MP2's change on going to def2-QZVPP. It isn't extrapolated to a complete basis. Transition metals' outer s and p shells, and the d shells of Ga to Br and In to I, are correlated in these valence bases with no counterpoise correction, which overbinds their saddles and complexes (by up to 26 kJ/mol, or 39%, in a few tests in MP2).", "thermal_terms": "Ideal gases at 1 bar, of rigid rotors with unscaled harmonic vibrations, each in one conformer. The entropy of modes under about 100 cm⁻¹ is damped by Grimme's formula. All the methods share these terms.", "rates": "Transition-state theory from the free reactants over each saddle, with Eckart's tunnelling. That is in series with their meeting, as hard spheres 5 Å across, and with the products' parting, by detailed balance with such a meeting (or for a single product, with its falling apart at kT/h). They're forward rates, in the limit of high pressure, with any complex in a steady state. An error of 10 kJ/mol changes one eightfold at 300 °C. The shared entropies' error can be tenfold too, and isn't in the spread."}, "known_errors": ["Against measurements on small molecules, ωB97M-V missed three of our five marks. Its reaction enthalpies are off by 7 kJ/mol on average (8%) in 27 cases with no transition metal, which passed, and by 20 (24%) in 14 with one, which missed. Its 16 rates of abstraction are off threefold on average, which passed. Its 12 other rates are off twentyfold, and their changes between like cases by 106%, which missed. The worst are its only two of transition metals: Ti(NMe2)4 with NH3 is ten million times too slow, for no known reason, and Fe(CO)4 with H2, which changes spin, 20,000 times too fast. Its 20 activation energies are off by 7 kJ/mol (42%), which missed. In that order CCSD(T), which lacks that Ti case, is off by 6%, 16%, elevenfold, eightfold and 21%. Four more cases have no calculated rate. Nearly all the rates are of silanes and germanes, and none is of Mo, W, Ru, Rh or Ir, nor of an exchange between centres, a silylation, an addition to an oxo or a transfer of O.", "In 47 random cases with a rate, most of them small, a separate search from other random starts gave one over ten times higher in 1 (2%), by 300,000 times, and over ten times lower in 2.", "DFT refines only the potential's lowest saddle for a stage, unless that fails. "], "molecules": {"HfF4": {"spin": "singlet", "reacting_bonds": ["Hf–F 1.90 Å, order 0.98"], "charges_e": ["Hf +1.07"], "dipole_D": 0.01, "symmetry_number": 12}, "SiH2": {"spin": "singlet", "dipole_D": 0.27, "symmetry_number": 2}, "Hf(SiH2F)F3": {"spin": "singlet", "reacting_bonds": ["Hf–Si 2.73 Å, order 0.93", "Si–F 1.62 Å, order 1.04"], "charges_e": ["Hf +0.90", "Si +0.24"], "dipole_D": 1.49, "symmetry_number": 1}}, "the_parted_bond_in_the_product": "Hf–F 3.58 Å, order 0.02", "reaction_enthalpy_at_298_K_kJ_mol": {"ωB97M-V": -111.5, "PW6B95-D3(BJ)": -125.1, "PBE0-D3(BJ)": -134.1, "r²SCAN-D4": -134.0, "CCSD(T)": -113.6, "range": "22.6 kJ/mol, 18% of their mean size", "signs": "agree"}, "of_which_zero_point_kJ_mol": 15.8, "reaction_entropy_at_298_K_J_mol_K": -128.4, "ωB97M-V_reaction_free_energy_at_1_bar_kJ_mol": {"100 °C": -62.8, "200 °C": -48.8, "300 °C": -34.7, "400 °C": -20.6}, "paths": [{"whole_spin": "singlet", "tries": 64, "path": "The lowest found. A lower one may exist.", "stages": [{"no_barrier": "On the potential the free reactants can fall together into an intermediate with both the old and the new bonds with no barrier. ωB97X-D3(BJ) single points at 27 places on that approach, from +0 to -151 kJ/mol over those molecules in their lowest spins, show none over 4 kJ/mol, though one between two of them wouldn't show, and that functional and basis tend to bind more than ωB97M-V does."}, {"saddle_between": "an intermediate with both the old and the new bonds and the product, by descents in DFT", "imaginary_mode_cm-1": "101i", "enthalpy_over_the_free_reactants_at_298_K_kJ_mol": {"ωB97M-V": -101.8, "PW6B95-D3(BJ)": -114.2, "PBE0-D3(BJ)": -120.0, "r²SCAN-D4": -124.6, "CCSD(T)": -100.6, "range": "24.0 kJ/mol, 21% of their mean size", "signs": "agree"}, "of_which_zero_point_kJ_mol": 14.9, "entropy_at_298_K_J_mol_K": -146.0, "parting": ["Hf–F 2.71 Å, order 0.10"], "forming": ["Hf–Si 2.66 Å, order 0.91", "Si–F 1.67 Å, order 0.90"], "charge_on_the_first_reactants_atoms_e": -0.1, "structure_Å": "Hf 0.00 0.00 0.00; F 1.21 -1.42 -0.33; F -0.54 2.62 0.46; F -1.14 0.19 -1.50; F -0.85 -0.30 1.67; Si 1.11 2.40 0.26; H 1.76 2.92 1.49; H 1.53 3.28 -0.86"}], "lowest_complexes_found": [{"what": "an intermediate with both the old and the new bonds", "enthalpy_over_the_free_reactants_at_298_K_kJ_mol": {"ωB97M-V": -115.2, "PW6B95-D3(BJ)": -123.5, "PBE0-D3(BJ)": -117.4, "r²SCAN-D4": -124.2, "range": "9.0 kJ/mol, 7% of their mean size", "signs": "agree"}, "entropy_at_298_K_J_mol_K": -144.9, "parting": ["Hf–F 2.17 Å, order 0.38"], "forming": ["Hf–Si 2.78 Å, order 0.37", "Si–F 1.80 Å, order 0.65"], "other_bonds_between_the_two": ["Hf–H 2.18 Å, order 0.23", "Hf–H 2.18 Å, order 0.23"], "charge_on_the_first_reactants_atoms_e": -0.08}]}], "rates": {"°C": [100, 200, 300, 400], "log10_rate_constant_cm3_per_molecule_and_s": {"ωB97M-V": [-9.4, -9.3, -9.3, -9.2], "PW6B95-D3(BJ)": [-9.4, -9.3, -9.3, -9.2], "PBE0-D3(BJ)": [-9.4, -9.3, -9.3, -9.2], "r²SCAN-D4": [-9.4, -9.3, -9.3, -9.2], "CCSD(T)": [-9.4, -9.3, -9.3, -9.2], "range": [0.0, 0.0, 0.0, 0.0]}, "ωB97M-V_log10_chance_per_collision": [0.0, 0.0, 0.0, 0.0], "ωB97M-V_limited_at_300_°C_by": "the reactants' meeting, so this is only a ceiling, and the need to line up can make the real rate far lower", "ωB97M-V_tunnelling_factor_at_the_highest_saddle": [1.0, 1.0, 1.0, 1.0]}, "doubts": ["A single product has to lose its energy in collisions, so at a reactor's low pressure the rate can be far lower, or the product may fall apart in another way.", "Some of these results are doubtful; see the notes after them."], "notes_on_the_results": {"doubts": ["Its highest saddle lies below the free reactants in electronic energy, where transition-state theory overstates the rate."]}, "run_times": ["search over shapes, conformers and spins, with the learned potential OrbMol-v2, 3 runs (3 to 8 atoms): 13 to 16 s each on 4 vCPUs (AMD EPYC, Intel Xeon).", "ωB97X-D3(BJ) relaxations and vibrations, and single points in four functionals, in PySCF, 2 runs (5 to 8 atoms): 80 to 243 s each on 8 vCPUs (AMD EPYC).", "ωB97X-D3(BJ) relaxations and vibrations, and single points in four functionals, in PySCF (3 atoms): 13 s on 4 vCPUs (AMD EPYC).", "search for a reaction's path, with the learned potential OrbMol-v2 (8 atoms): 186 s on 16 vCPUs (AMD EPYC).", "ωB97X-D3(BJ) single points along a path, in PySCF (8 atoms): 143 s on 8 vCPUs (AMD EPYC).", "ωB97X-D3(BJ) saddle search and vibrations, and single points in four functionals, in PySCF (8 atoms): 533 s on 8 vCPUs (AMD EPYC).", "ωB97X-D3(BJ) relaxation of a complex, its vibrations, and single points in four functionals, in PySCF (8 atoms): 301 s on 8 vCPUs (AMD EPYC).", "CCSD(T) in a triple-zeta basis, and MP2 in that and a quadruple-zeta one, in PySCF, 2 runs (8 atoms): 347 to 664 s each on 16 vCPUs (AMD EPYC).", "CCSD(T) in a triple-zeta basis, and MP2 in that and a quadruple-zeta one, in PySCF (5 atoms): 209 s on 8 vCPUs (AMD EPYC).", "CCSD(T) in a triple-zeta basis, and MP2 in that and a quadruple-zeta one, in PySCF (3 atoms): 7 s on 4 vCPUs (AMD EPYC)."]}